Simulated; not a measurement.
{"formula": "Mn3Rh4Sb", "space_group": "I4/mmm", "property": "orbital make-up of the electronic states", "method": {"name": "r²SCAN, with Löwdin's projections of the states", "program": "our DFT code", "known_error": "In our tests on 61 crystals, our DFT code and VASP agreed within 0.05 eV on a centre and 1 point on a share nine times in ten, but another choice of orbitals often changes a share by 10 to 60% of itself, and typically moves a centre by 0.1 eV, or by 0.3 for an early metal's d and 0.7 for a metal's p."}, "notes": ["Our DFT code projects the states on free atoms' orbitals, made orthogonal by Löwdin's method, and our own script averages over energy, so counts and shares are approximate.", "A shell's centre is the mean energy of the middle 80% of its filled states, over all its element's atoms, and its marks are the means around their 10% and 90% points. Its count includes its share of the bonds, so a formally empty shell has one too.", "Energies are from the Fermi level, and states are counted down to −12 eV, or −17 for Sb 5s and Sb 5p. A shell may have gaps between its marks, so its centre is a mean and needn't be a level. Weight in a distant band can pull a mark far out, and the centre too.", "Densities of states are of both spins, and are converged to about 5%, except beside narrow peaks and in dips. Those at the Fermi level are averaged over about 0.1 eV, so beside a steep edge they take in its tail.", "The rest of the states lies in shells that aren't named, such as most elements' outer s, or in no orbital, as between the atoms. Most metals' empty p shells aren't projected on, so their neighbours' counts and shares take in part of that weight.", "These states are calculated without spin–orbit coupling, which would split Sb 5p.", "The remaining notes are on the crystal's structure and ground state.", "r²SCAN can give a metal moments that are too large, or that the real one lacks, and can choose the wrong order.", "r²SCAN's large moments on Mn made several metals' volumes over 5% too large in our tests."], "structure": {"cell": {"a": 4.372, "c": 12.288}, "sites": [["Mn", "2a", 0, 0, 0], ["Mn", "4e", 0, 0, 0.2478], ["Rh", "8g", 0, 0.5, 0.1258], ["Sb", "2b", 0, 0, 0.5]], "relaxed_in": "r²SCAN", "starting_structure": "a guess, made by putting other elements into another crystal's structure, and relaxing or resizing it with learned potentials"}, "values": {"filled_shells": {"Mn 3d": {"electrons_per_atom": 5.5, "centre_eV": -2.84, "lower_mark_eV": -4.7, "upper_mark_eV": -1.1}, "Rh 4d": {"electrons_per_atom": 8.5, "centre_eV": -2.84, "lower_mark_eV": -5.0, "upper_mark_eV": -1.1}, "Sb 5s": {"electrons_per_atom": 1.5, "centre_eV": -11.13, "lower_mark_eV": -11.9, "upper_mark_eV": -5.2}, "Sb 5p": {"electrons_per_atom": 3.3, "centre_eV": -5.25, "lower_mark_eV": -6.9, "upper_mark_eV": -1.8}}, "states_at_the_fermi_level_per_eV_per_atom": 0.2, "mean_states_per_eV_per_atom_in_ranges_from_the_fermi_level": {"−1.5 to 0 eV": 0.75, "−0.3 to 0 eV": 0.19, "0 to 0.3 eV": 0.23, "0 to 1.5 eV": 0.46}, "shares_at_the_fermi_level_percent": {"Rh 4d": 46, "Mn 3d": 23, "Sb 5p": 10, "Sb 5s": 1, "the rest": 20}, "states_at_the_fermi_level_per_eV_per_atom_of_its_element": {"Mn 3d": 0.12, "Rh 4d": 0.19, "Sb 5s": 0.016, "Sb 5p": 0.16}}, "ground_state": {"method": "r²SCAN", "program": "our DFT code", "energy_above_hull_meV_per_atom": 0, "magnetic_order": "ferromagnetic"}, "notes_on_the_results": {"notes": ["Within 1.5 eV of the Fermi level the density of states, per eV and atom and averaged over about 0.1 eV, is highest (1.55) at the lower end of that range. Within 1.5 eV of the Fermi level it is lowest (0.18) at −0.15 eV."]}, "run_times": {"this_property": ["Our DFT code, r²SCAN single point with density of states (8 atoms, 9×9×9 k-mesh, 16×16×16 k-mesh for the density of states, spin-polarised): 46 s on 16 vCPUs (AMD EPYC)."]}}